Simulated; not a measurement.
{"formula": "Y5Sn3P", "space_group": "P6_3/mcm", "property": "orbital make-up of the electronic states", "method": {"name": "r²SCAN, with Löwdin's projections of the states", "program": "our DFT code", "known_error": "In our tests on 61 crystals, our DFT code and VASP agreed within 0.05 eV on a centre and 1 point on a share nine times in ten, but another choice of orbitals often changes a share by 10 to 60% of itself, and typically moves a centre by 0.1 eV, or by 0.3 for an early metal's d and 0.7 for a metal's p."}, "notes": ["Our DFT code projects the states on free atoms' orbitals, made orthogonal by Löwdin's method, and our own script averages over energy, so counts and shares are approximate.", "A shell's centre is the mean energy of the middle 80% of its filled states, over all its element's atoms, and its marks are the means around their 10% and 90% points. Its count includes its share of the bonds, so a formally empty shell has one too.", "Energies are from the Fermi level, and states are counted down to −17 eV. A shell may have gaps between its marks, so its centre is a mean and needn't be a level. Weight in a distant band can pull a mark far out, and the centre too.", "Densities of states are of both spins, and are converged to about 5%, except beside narrow peaks and in dips. Those at the Fermi level are averaged over about 0.1 eV, so beside a steep edge they take in its tail.", "The rest of the states lies in shells that aren't named, such as most elements' outer s, or in no orbital, as between the atoms. Most metals' empty p shells aren't projected on, so their neighbours' counts and shares take in part of that weight.", "The d shell of Y is wide enough to take in part of the neighbours' states, so its weight in the filled states and at the Fermi level can be too high.", "These states are calculated without spin–orbit coupling, which would split Sn 5p."], "caution": "The crystal's structure or ground state is in some doubt; see the notes after the results.", "structure": {"cell": {"a": 9.03, "c": 6.833}, "sites": [["Y", "4d", "1/3", "2/3", 0], ["Y", "6g", 0.2385, 0, 0.25], ["Sn", "6g", 0.598, 0, 0.25], ["P", "2b", 0, 0, 0]], "relaxed_in": "r²SCAN", "starting_structure": "a guess, made by putting other elements into another crystal's structure, and relaxing or resizing it with learned potentials"}, "values": {"filled_shells": {"Y 4d": {"electrons_per_atom": 2.0, "centre_eV": -2.13, "lower_mark_eV": null, "upper_mark_eV": -0.4}, "Sn 5s": {"electrons_per_atom": 1.4, "centre_eV": -7.27, "lower_mark_eV": -8.0, "upper_mark_eV": -5.6}, "Sn 5p": {"electrons_per_atom": 3.2, "centre_eV": -1.88, "lower_mark_eV": -3.5, "upper_mark_eV": -0.7}, "P 3p": {"electrons_per_atom": 3.8, "centre_eV": -2.84, "lower_mark_eV": -4.0, "upper_mark_eV": -1.1}}, "states_at_the_fermi_level_per_eV_per_atom": 0.19, "mean_states_per_eV_per_atom_in_ranges_from_the_fermi_level": {"−1.5 to 0 eV": 0.61, "−0.3 to 0 eV": 0.32, "0 to 0.3 eV": 0.32, "0 to 1.5 eV": 0.59}, "shares_at_the_fermi_level_percent": {"Y 4d": 77, "Sn 5p": 12, "P 3p": 5, "Sn 5s": 1, "the rest": 5}, "states_at_the_fermi_level_per_eV_per_atom_of_its_element": {"Y 4d": 0.27, "Sn 5s": 0.004, "Sn 5p": 0.071, "P 3p": 0.085}}, "ground_state": {"method": "r²SCAN", "program": "our DFT code", "energy_above_hull_meV_per_atom": 0, "magnetic_order": "none"}, "notes_on_the_results": {"notes": ["Part of Y 4d lies far down, among the s bands, which pull its lower mark down to −6.4 eV, so that isn't given as a value.", "Within 1.5 eV of the Fermi level the density of states, per eV and atom and averaged over about 0.1 eV, is highest (1.16) at the lower end of that range. Within 1.5 eV of the Fermi level it is lowest (0.18) at −0.05 eV.", "The remaining notes are on the crystal's structure and ground state.", "The ground state's bands, in r²SCAN, touch or overlap only slightly, and that functional can close a real gap."]}, "run_times": {"this_property": ["Our DFT code, r²SCAN single point with density of states (18 atoms, 5×5×5 k-mesh, 810-point k-mesh for the density of states): 42 s on 16 vCPUs (AMD EPYC)."]}}